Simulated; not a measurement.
{"series": "Thermal ALD from TiF4 and SiCl4 and then H2", "what_changes": "the film or its face", "about": "These values are gathered from the members' own records, and the series may have further members that aren't given here. A pair of members is compared in the methods that have both. The methods disagree on it if two put it in opposite orders, each by more than any stated margin, and it's otherwise too close to tell if one is within that margin. Signs are counted likewise. A percentage is null where the mean size is within the margin. Agreement between methods doesn't show that they're right.", "quantities": [{"quantity": "the width of the film's window of self-limited growth up to 400 °C, in K (25 for each temperature in it)", "methods_and_checks": ["Our own mean-field simulations of thermal ALD on one face of the film, every 25 °C from 50 to 650 °C, with rate constants from plane-wave DFT: rev-vdW-DF2's structures and vibrations, and each functional's single points. Doses are 10 Pa of the precursor for 2 s and 100 Pa of each co-reactant for 10 s. optB88-vdW is close kin to rev-vdW-DF2, and RPBE has no dispersion, which can give a molecule a false barrier to landing. The model has only the film's own surface and buries free carbon only where a quantity says so, so it can miss the decomposition that ends a real window. It assumes that by-products never return, so that an uphill cycle can run, that a dose of Si or B limits itself, and that just one layer of a compound film can react in a cycle, and mixes freely. It also assumes that H and a co-reactant's own species don't crowd the precursor's, though in DFT's layers they do. Many windows rest on that, so a note gives rev-vdW-DF2's value with shared crowding where it differs. Each cycle has its own list of steps, whose choice can change a carbon-bearing precursor's growth hundreds of times, and decide whether there is any. A full layer can jam, since a step's products need their whole size in it, which can give a false lack of growth. Growth can be very sensitive to those sizes: making one residue 7% smaller cut one cycle's a hundredfold, and giving fragments that differ only in H their own sizes, in place of one, moved some onsets by over 200 K, in several functionals alike. Growth counts as the film's where it's near its composition, the precursor doesn't go on depositing with its residues, and no one foreign solid stays favoured, with over one atom a nm² of its foreign elements on the face, through all the doses (in unlimited growth, the precursor's) of the last cycle, or of most of the last ones where they swing. One usually is after some dose, so a real film may be impure. Growth doesn't count as self-limited where a longer dose of the precursor, or of a co-reactant with Al or Zn, was found to raise the deposit steeply, to several layers. All four functionals put every checked deposition from a halide, a carbonyl or RuO4 too far uphill, by about half of its enthalpy's mean size, so a lack of growth, or etching, may be false even where they agree. This model missed our pass mark against published processes (70% of each outcome right, and temperatures within 50 K, better than guessing their median and 75% in order). So did an earlier version, whose cases guided its changes. It ran at its own doses, on flat faces, and is fitted to no case, but wasn't built blind to any. Growth counted, self-limited or not, at any temperature that the paper tried, unless one foreign solid stayed favoured. The figures are rev-vdW-DF2's. Its new cases are too few for a pass. Of 6 processes that grew the metal, it grew it in 3, but all of those are just old cases with one more dose. In 6 that grew an oxide or a nitride, it grew no metal, but nothing else either. For 7 precursors, its temperatures of decomposition were a mean 219 K from the published ones (42% of the absolute temperature; +162 K with its sign), or 120 K (23%; +40 K) if their carbon can become graphite, against 85 K for guessing their median. Many of the published ones are only upper bounds, and one is disputed. On the old cases, which are no test of the changes, it grew the metal in 19 of the 24 that did (RPBE in 4, and rev-vdW-DF2 in 2 if every adsorbate crowds every other), and wrongly in 3 of the 11 that didn't. It was off by 78 K (16%; +58 K) in 18 lowest reported temperatures of growth, against 47 K for guessing, and by 267 K (50%; +255 K) in 8 of decomposition, or 126 K (24%; +37 K) with graphite, against 86 K. Temperatures outside 50 to 650 °C count as those ends, and without graphite 9 of the 15 precursors didn't decompose below 650 °C. Most of the processes that grew the metal burn the ligands of Ru, Rh or Ir, and none confirms the model's growth from a chloride, or of a silicide or an aluminide. The model also missed our pass mark on published processes for Co, Cu, Ni, Pt, W and four nitrides, with no silicide or aluminide among them. They were listed beforehand, but the model was then changed after runs on closely related cycles, and a few weren't calculated. In rev-vdW-DF2 it grew the metal in 13 of 15 that did (7 if every adsorbate crowds every other, and 4 in RPBE), though two of those were only a Cu precursor's own decomposition. The count stayed at 13 until more of nitrogen's steps were added, which made it 14, but that came after these results had been seen, so the gain is no test. It grew the metal in just 2 of 12 more that had been set aside as poorer tests. It grew a conducting nitride in 2 of 10 that did, and only from 450 °C. Of 28 that gave an oxide, another nitride or nothing, it wrongly grew the conductor in 11 (4 with that crowding), and nothing in 14. With O₂ or O₃ as the only co-reactant, all 12 processes of Co, Cu, Ni and W really gave oxides, but it gave the metal in 7. It was off by a mean 122 K (23% of the absolute temperature; +89 K with its sign) in 11 lowest reported temperatures of growth, most of all on the nitrides, against 79 K for guessing their median. In 11 temperatures of decomposition, many only bounds and none on Cu or Ni, it was off by 264 K (51%; +264 K), or 135 K (26%; +84 K) with graphite, against 66 K. Those figures count as 650 °C the 2 that didn't grow below that, and the 7 that didn't decompose (1 with graphite)."], "members": [{"member": "C49-TiSi₂(021)", "note": "TiF3 leaves as fast as its vapour pressure in the model allows at 375 to 450 °C in r²SCAN+rVV10; 325 to 350 °C in optB88-vdW. That rate is an upper bound, and the pressure can be several powers of ten off, so any etching, onset or end of growth there is unsure.", "rev-vdW-DF2": 0.0, "r²SCAN+rVV10": 0.0, "optB88-vdW": 0.0, "RPBE": 0.0}, {"member": "C54-TiSi₂(111)", "note": "TiF3 leaves as fast as its vapour pressure in the model allows at 375 to 450 °C in r²SCAN+rVV10; 325 to 350 °C in optB88-vdW. That rate is an upper bound, and the pressure can be several powers of ten off, so any etching, onset or end of growth there is unsure. Near or below the simulated amounts of Si*, DFT's layers rebuild the face or react, so their saturation is unsure, and a real face may go on reacting.", "rev-vdW-DF2": 0.0, "r²SCAN+rVV10": 0.0, "optB88-vdW": 0.0, "RPBE": 0.0}, {"member": "C54-TiSi₂(131)", "note": "TiF3 leaves as fast as its vapour pressure in the model allows at 275 to 300 °C in rev-vdW-DF2; 375 to 425 °C in r²SCAN+rVV10; 325 to 350 °C in optB88-vdW. That rate is an upper bound, and the pressure can be several powers of ten off, so any etching, onset or end of growth there is unsure.", "rev-vdW-DF2": 0.0, "r²SCAN+rVV10": 0.0, "optB88-vdW": 0.0, "RPBE": 0.0}, {"member": "Ti₅Si₃(0001)", "note": "TiF3 leaves as fast as its vapour pressure in the model allows at 375 to 475 °C in r²SCAN+rVV10; 325 to 350 °C in optB88-vdW. That rate is an upper bound, and the pressure can be several powers of ten off, so any etching, onset or end of growth there is unsure. In rev-vdW-DF2 at 350 to 400 °C a dose converts or removes nearly all of the main solid in the one layer within reach, so with a deeper reach it might go on.", "rev-vdW-DF2": 0.0, "r²SCAN+rVV10": 0.0, "optB88-vdW": 0.0, "RPBE": 0.0}], "agreement": {"margin": 25.0, "all methods but RPBE": {"on_each_member's_sign": {"agree": 0, "disagree": 0, "too_close_to_tell": 4}, "on_each_pair's_order": {"agree": 0, "disagree": 0, "too_close_to_tell": 6}}, "all methods": {"on_each_member's_sign": {"agree": 0, "disagree": 0, "too_close_to_tell": 4}, "on_each_pair's_order": {"agree": 0, "disagree": 0, "too_close_to_tell": 6}}, "r²SCAN+rVV10 against rev-vdW-DF2": {"on_each_member's_sign": {"agree": 0, "disagree": 0, "too_close_to_tell": 4}, "on_each_pair's_order": {"agree": 0, "disagree": 0, "too_close_to_tell": 6}, "mean_difference": 0.0, "mean_absolute_difference_as_percent_of_the_mean_size": null, "mean_absolute_difference_in_changes_between_members_as_percent_of_their_mean_size": null}, "optB88-vdW against rev-vdW-DF2": {"on_each_member's_sign": {"agree": 0, "disagree": 0, "too_close_to_tell": 4}, "on_each_pair's_order": {"agree": 0, "disagree": 0, "too_close_to_tell": 6}, "mean_difference": 0.0, "mean_absolute_difference_as_percent_of_the_mean_size": null, "mean_absolute_difference_in_changes_between_members_as_percent_of_their_mean_size": null}, "RPBE against rev-vdW-DF2": {"on_each_member's_sign": {"agree": 0, "disagree": 0, "too_close_to_tell": 4}, "on_each_pair's_order": {"agree": 0, "disagree": 0, "too_close_to_tell": 6}, "mean_difference": 0.0, "mean_absolute_difference_as_percent_of_the_mean_size": null, "mean_absolute_difference_in_changes_between_members_as_percent_of_their_mean_size": null}}}]}